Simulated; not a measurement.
{"title": "Si₂H₆(g) → SiH₃* + SiH₃*, at an adatom and the nearest rest atom (bare Ga and bare Ga) on GaN(0001)-2×2 with Ga adatoms", "sort": "dissociative adsorption", "series": [{"series": "dissociative adsorption, as the reaction changes (crystal: GaN; face: (0001)-2×2 with metal adatoms; cover of the other sites: none; at an adatom and the nearest rest atom (bare Ga and bare Ga))", "what_changes": "the reaction", "here": "Si₂H₆(g) → SiH₃* + SiH₃*"}, {"series": "dissociative adsorption, as the crystal changes (reaction: Si₂H₆(g) → SiH₃* + SiH₃*; face: (0001)-2×2 with metal adatoms; cover of the other sites: none; site: an adatom and the nearest rest atom)", "what_changes": "the crystal", "here": "GaN, at an adatom and the nearest rest atom (bare Ga and bare Ga)"}, {"series": "dissociative adsorption, as the face changes (reaction: Si₂H₆(g) → SiH₃* + SiH₃*; crystal: GaN; cover of the other sites: none)", "what_changes": "the face", "here": "(0001)-2×2 with metal adatoms, at an adatom and the nearest rest atom (bare Ga and bare Ga)"}], "method": "The structures were to be converged with r²SCAN+rVV10 on a slab, in the DFT code, after any search for them with a learned potential.", "no_result": "It reacted in another way first. Nor did the potential find a product that holds together.", "run_times": ["relaxations with the learned potential PET-MAD and D3(BJ) (120 atoms): 30 s on 8 vCPUs (Intel Xeon).", "search for the step's paths with the learned potential PET-MAD and D3(BJ) (128 atoms): 8,065 s on 16 vCPUs (AMD EPYC).", "r²SCAN+rVV10 relaxation, with the learned potential PET-MAD choosing the steps, 4 runs (120 to 128 atoms): 143 to 1,176 s each on 16 vCPUs (AMD EPYC, Intel Xeon).", "r²SCAN+rVV10 single point, with a search for lower electronic states, 4 runs (120 to 128 atoms): 325 to 712 s each on 16 vCPUs (AMD EPYC, Intel Xeon, Intel Xeon 6975P-C).", "r²SCAN+rVV10 relaxation of a molecule in the DFT code, with the learned potential PET-MAD choosing the steps (8 atoms): 36 s on 8 vCPUs (Intel Xeon).", "r²SCAN+rVV10 single point of a molecule in the DFT code, with a search for lower electronic states (8 atoms): 42 s on 8 vCPUs (Intel Xeon).", "r²SCAN+rVV10 search for saddles and their ends in the DFT code, with the learned potential PET-MAD choosing the steps (128 atoms): 1,827 s on 16 vCPUs (AMD EPYC).", "search for the lowest product with the learned potential PET-MAD and D3(BJ) (128 atoms): 335 s on 16 vCPUs (AMD EPYC)."]}